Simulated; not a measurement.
{"subject": "Diffusion of B along the Σ5 (001) twist boundary of Mo (bcc)", "series": ["Solutes and the host's own atoms diffusing along the Σ5 (001) twist boundary of Mo (bcc), in which the moving element changes", "Diffusion of B along grain boundaries of Mo (bcc), in which the boundary changes", "Diffusion of B along the Σ5 (001) twist boundary of metals, in which the host changes"], "method": "Plane-wave PAW r²SCAN, at a cutoff of 450 eV, with no spin–orbit coupling, zero-point energy, tunnelling or entropy. The periodic cell has 164 sites and one defect, 10.0 Å from its images. Its size is fixed, as are the atoms at its second boundary, 13.1 Å away. The perfect crystal's cell has 128 sites, and meshes that are about as dense. A learned potential proposed the defect's forms and the hops between them, some of several atoms at once, within about 4.5 Å of the boundary. An optimiser of ours then relaxed on r²SCAN's forces the forms that might be lowest, and the forms and saddles of the lowest routes, aiming at 0.03 eV/Å, on 4 k-points and with a Gaussian smearing of 0.25 eV. Those runs had no spin. Hops in which atoms pass from site to site in a ring round the cell were left out. Each relaxed hop was traced from end to end, in steps that move no atom by more than about 1 Å, so a short one may have no points but its ends and its top. No frequencies were calculated. Each energy is a single point on 22 k-points, with a search for lower electronic states, extrapolated from a smearing of 0.15 eV. There the program solves a few k-points and interpolates to the rest, and the search's trials take a coarser mesh. The other methods are such single points on r²SCAN's deciding structures, on 22 k-points, scaled to their own volume of Mo: PBEsol (300 eV, lengths × 0.9932) and RPBE (300 eV, lengths × 1.008). Lengths, charges and moments are r²SCAN's. A route is a chain of hops that carries B on without end, at least partly along the named direction, and its migration barrier is its highest point over that defect's lowest form. Each activation energy counts from the lowest state in its own cell, so where the boundary binds the mover it can have a higher one than the crystal and still carry more. An activation energy adds the cost of forming that defect from the lowest state of B in the same cell, with the host's atoms taken from or given to the perfect crystal. B was made to travel only as an interstitial.", "known_errors": "In random cases without a gap, a second search, twice as hard and on another potential, changed the easiest direction's value by 0.03 eV on average (2% of the mean value), and by over 0.1 eV in 4 of 32, and the other direction's by 0.02 eV on average (1% of the mean value), and by over 0.1 eV in 3 of 32. In tests, mostly of metals' grain boundaries, a new search in a cell of about twice the area changed the easiest direction's value by 0.15 eV on average (8% of the mean value), and by over 0.1 eV in 7 of 12, and the other direction's by 0.13 eV on average (6% of the mean value), and by over 0.1 eV in 3 of 11. One ordered boundary or interface at 0 K isn't a real one, which is more disordered and has many routes.", "lab_check": "This sort missed its lab check, of activation energies in metals. Differences between guests in one metal were off by 0.41 eV, or 148% of their measured size. Differences between metals' self-diffusion were off by 0.50 eV, or 54% of their measured size. Most guests' measurements are of the triple product, which includes segregation, and were compared with the route's top over the guest in the perfect crystal. The median of three of our higher-energy boundaries stood for a polycrystal. Each was taken in its easiest direction, though a real polycrystal needs the harder ones too.", "clean_boundary": {"method": "r²SCAN", "crystal": "bcc", "sigma": 5, "disorientation_deg": 36.87, "energy_J_m2": 2.285, "excess_volume_A": 0.18, "work_of_separation_J_m2": 4.71, "roomiest_hole_radius_A": 2.09, "roomiest_hole_radius_in_the_bulk_A": 1.76, "repeat_in_coincidence_cells": 1, "found_by": "A search of 1,030 trials on interatomic potentials, ranked by the learned PET-MAD, varied the grains' slide, the boundary's number of atoms and its repeat, at the crystal's composition. r²SCAN relaxed the lowest candidates, and this is the lowest of those that ended soundly, or the simplest that ties with it. Another form lies within 3% of its energy."}, "in_the_perfect_crystal": [{"defect": "B on a site", "searched": {"PET-MAD": {"starts": 5, "forms": 1}, "r²SCAN": {"forms": 1}}, "forms": [{"form": "A", "B": {"neighbours_A": {"Mo": [2.45, 2.46, 2.46, 2.47, 2.63]}, "next_atom_beyond_those_A": 3.0, "Voronoi_volume_A3": 14.9, "from_the_nearest_Mo_site_A": 0.48, "Bader_charge_e": -0.77}, "over_the_lowest_form_eV": {"r²SCAN": 0.0}}], "lowest_form_over_the_lowest_state_of_B_here_eV": {"r²SCAN": 0.35, "PBEsol": 0.19, "RPBE": 0.39}}, {"defect": "B as an interstitial", "searched": {"PET-MAD": {"starts": 18, "forms": 2, "paths": 10}, "r²SCAN": {"forms": 1, "paths": 1}}, "forms": [{"form": "A", "B": {"neighbours_A": {"Mo": [1.98, 1.98, 2.2, 2.2, 2.21, 2.21]}, "next_atom_beyond_those_A": 3.53, "Voronoi_volume_A3": 9.6, "Bader_charge_e": -1.09}, "over_the_lowest_form_eV": {"r²SCAN": 0.0}}], "lowest_form_over_the_lowest_state_of_B_here_eV": {"r²SCAN": 0.0, "PBEsol": 0.0, "RPBE": 0.0}, "main_hops": [{"hop": 1, "between_forms": ["A", "A"], "atoms_that_move_A": [["B", 1.58]], "B_at_the_top": {"neighbours_A": {"Mo": [2.04, 2.04, 2.04, 2.04]}, "next_atom_beyond_those_A": 2.77, "Voronoi_volume_A3": 10.5, "Bader_charge_e": -0.88}, "top_over_its_two_ends_eV": {"r²SCAN": [1.28, 1.28]}, "top_over_the_lowest_form_eV": {"r²SCAN": 1.28}}], "lowest_route_in_any_direction": {"hops_in_a_repeat": 2, "repeat_A": 3.15, "highest_hop": 1, "migration_barrier_eV": {"r²SCAN": 1.28, "PBEsol": 1.24, "RPBE": 1.2}}}], "at_the_boundary": [{"defect": "B on a site", "searched": {"PET-OMAD": {"starts": 30, "forms": 14}, "r²SCAN": {"forms": 2}}, "forms": [{"form": "A", "B": {"height_A": 0.8, "neighbours_A": {"Mo": [2.34, 2.34, 2.4, 2.42, 2.47, 2.52, 2.53, 2.53, 2.59, 2.61]}, "next_atom_beyond_those_A": 3.89, "Voronoi_volume_A3": 11.3, "from_the_nearest_Mo_site_A": 0.64, "Bader_charge_e": -0.98}, "host_atoms_well_off_their_sites": 1, "over_the_lowest_form_eV": {"r²SCAN": 0.0}}], "lowest_form_over_the_lowest_state_of_B_here_eV": {"r²SCAN": 0.86, "PBEsol": 0.94, "RPBE": 0.95}}, {"defect": "B as an interstitial", "searched": {"PET-OMAD": {"starts": 159, "forms": 29, "paths": 95}, "r²SCAN": {"forms": 4, "paths": 2}}, "forms": [{"form": "A", "B": {"height_A": 0.28, "neighbours_A": {"Mo": [2.19, 2.19, 2.24, 2.24, 2.27, 2.31, 2.31]}, "next_atom_beyond_those_A": 3.57, "Voronoi_volume_A3": 10.6, "Bader_charge_e": -1.08}, "over_the_lowest_form_eV": {"r²SCAN": 0.0}}, {"form": "B", "B": {"height_A": 1.29, "neighbours_A": {"Mo": [2.18, 2.18, 2.24, 2.24, 2.25, 2.34, 2.34]}, "next_atom_beyond_those_A": 3.46, "Voronoi_volume_A3": 10.5, "Bader_charge_e": -1.09}, "over_the_lowest_form_eV": {"r²SCAN": 0.44}}, {"form": "C", "B": {"height_A": 0.0, "neighbours_A": {"Mo": [2.09, 2.09, 2.31, 2.31, 2.33, 2.33, 2.34]}, "next_atom_beyond_those_A": 3.55, "Voronoi_volume_A3": 10.7, "Bader_charge_e": -1.12}, "over_the_lowest_form_eV": {"r²SCAN": 1.32}}, {"form": "D", "B": {"height_A": 0.0, "neighbours_A": {"Mo": [2.09, 2.09, 2.31, 2.31, 2.33, 2.33, 2.33]}, "next_atom_beyond_those_A": 3.55, "Voronoi_volume_A3": 10.7, "Bader_charge_e": -1.12}, "over_the_lowest_form_eV": {"r²SCAN": 1.34}}], "lowest_form_over_the_lowest_state_of_B_here_eV": {"r²SCAN": 0.0, "PBEsol": 0.0, "RPBE": 0.0}, "main_hops": [{"hop": 1, "between_forms": ["B", "C"], "atoms_that_move_A": [["B", 2.28]], "B_at_the_top": {"height_A": 0.53, "neighbours_A": {"Mo": [2.08, 2.11, 2.27, 2.4, 2.44, 2.44]}, "next_atom_beyond_those_A": 2.84, "Voronoi_volume_A3": 11.8, "Bader_charge_e": -0.9}, "top_over_its_two_ends_eV": {"r²SCAN": [1.42, 0.54]}, "top_over_the_lowest_form_eV": {"r²SCAN": 1.86}}, {"hop": 2, "between_forms": ["B", "D"], "atoms_that_move_A": [["B", 2.28]], "B_at_the_top": {"height_A": 0.52, "neighbours_A": {"Mo": [2.09, 2.12, 2.26, 2.43, 2.43, 2.43]}, "next_atom_beyond_those_A": 2.78, "Voronoi_volume_A3": 11.8, "Bader_charge_e": -0.89}, "top_over_its_two_ends_eV": {"r²SCAN": [1.44, 0.53]}, "top_over_the_lowest_form_eV": {"r²SCAN": 1.88}}], "lowest_route_along_[310]": {"hops_in_a_repeat": 4, "repeat_A": {"[310]": 4.98, "[-130]": 4.98}, "highest_hop": 2, "migration_barrier_eV": {"r²SCAN": 1.88, "PBEsol": 1.81, "RPBE": 1.77}}, "lowest_route_along_[-130]": {"hops_in_a_repeat": 4, "repeat_A": {"[310]": 4.98, "[-130]": 4.98}, "highest_hop": 2, "migration_barrier_eV": {"r²SCAN": 1.88, "PBEsol": 1.81, "RPBE": 1.77}}}], "result": {"in the perfect crystal": {"carried_in_r²SCAN_by": "B as an interstitial", "activation_energy_eV": {"r²SCAN": 1.28, "PBEsol": 1.24, "RPBE": 1.2}}, "along [310]": {"carried_in_r²SCAN_by": "B as an interstitial", "activation_energy_eV": {"r²SCAN": 1.88, "PBEsol": 1.81, "RPBE": 1.77}}, "along [-130]": {"carried_in_r²SCAN_by": "B as an interstitial", "activation_energy_eV": {"r²SCAN": 1.88, "PBEsol": 1.81, "RPBE": 1.77}}, "segregation_energy_eV_negative_if_bound": {"r²SCAN": -3.45, "PBEsol": -3.37, "RPBE": -3.17}, "easiest_top_over_the_lowest_state_in_the_perfect_crystal_eV": {"r²SCAN": -1.57, "PBEsol": -1.56, "RPBE": -1.41}, "easiest_direction_less_the_perfect_crystal_eV": {"r²SCAN": 0.59, "PBEsol": 0.57, "RPBE": 0.57}, "agreement": "The methods agree on the sign. In r²SCAN, PBEsol and RPBE the activation energy is higher along the boundary. They span 0.02 eV, or 3% of the largest.", "with_the_segregation_energy_counted": {"about": "That difference plus the segregation energy is the change in the activation energy of the flux of B, while it's dilute and in equilibrium with the perfect crystal. A strongly bound one soon fills its sites, and then gains less.", "easiest_direction_less_the_perfect_crystal_eV": {"r²SCAN": -2.86, "PBEsol": -2.79, "RPBE": -2.61}, "agreement": "The methods agree on the sign. In r²SCAN, PBEsol and RPBE that flux has a lower activation energy along the boundary. They span 0.25 eV, or 9% of the largest."}, "log10_rates": {"about": "The common logarithm of (kT/h) exp(−E/kT), per second, with that activation energy as E. The prefactor is assumed, and entropies and correlation are left out, so it may be off by a few powers of ten.", "at_100_C": {"easiest direction": {"r²SCAN": -12.5, "PBEsol": -11.6, "RPBE": -11.0, "spread": 1.5}, "perfect crystal": {"r²SCAN": -4.4, "PBEsol": -3.9, "RPBE": -3.3, "spread": 1.1}}, "at_400_C": {"easiest direction": {"r²SCAN": -0.9, "PBEsol": -0.4, "RPBE": -0.1, "spread": 0.8}, "perfect crystal": {"r²SCAN": 3.6, "PBEsol": 3.9, "RPBE": 4.2, "spread": 0.6}}}}, "structures": {"of": "B as an interstitial, at the boundary, relaxed in r²SCAN", "cell_A": [[9.9636, 0.0, 0.0], [0.0, 9.9636, 0.0], [-1.9842, 1.9842, 26.1971]], "boundary_at_z_A": 13.1, "symbols": "Mo Mo Mo Mo Mo Mo Mo Mo Mo Mo Mo Mo Mo Mo Mo Mo Mo Mo Mo Mo Mo Mo Mo Mo Mo Mo Mo Mo Mo Mo Mo Mo Mo Mo Mo Mo Mo Mo Mo Mo Mo Mo Mo Mo Mo Mo Mo Mo Mo Mo Mo Mo Mo Mo Mo Mo Mo Mo Mo Mo Mo Mo Mo Mo Mo Mo Mo Mo Mo Mo Mo Mo Mo Mo Mo Mo Mo Mo Mo Mo Mo Mo Mo Mo Mo Mo Mo Mo Mo Mo Mo Mo Mo Mo Mo Mo Mo Mo Mo Mo Mo Mo Mo Mo Mo Mo Mo Mo Mo Mo Mo Mo Mo Mo Mo Mo Mo Mo Mo Mo Mo Mo Mo Mo Mo Mo Mo Mo Mo Mo Mo Mo Mo Mo Mo Mo Mo Mo Mo Mo Mo Mo Mo Mo Mo Mo Mo Mo Mo Mo Mo Mo Mo Mo Mo Mo Mo Mo Mo Mo Mo Mo Mo Mo B", "lowest_form_A": [[8.54, 0.08, 0.0], [5.4, 1.92, 0.0], [1.43, -0.25, 0.39], [2.55, 2.24, 0.39], [3.64, 0.35, 1.73], [5.33, -3.34, 1.73], [6.58, -0.43, 1.92], [7.37, 2.43, 1.92], [4.48, 3.49, 1.95], [4.99, 2.98, 24.25], [3.92, 5.87, 24.27], [6.05, 0.1, 24.27], [3.14, -1.15, 24.47], [1.84, 2.14, 24.47], [3.74, 1.05, 25.81], [1.25, -0.07, 25.81], [13.52, 5.06, 0.0], [10.38, 6.9, 0.0], [6.41, 4.73, 0.39], [7.53, 7.23, 0.39], [8.62, 5.33, 1.73], [10.31, 1.65, 1.73], [11.56, 4.55, 1.92], [12.35, 7.41, 1.92], [9.46, 8.47, 1.95], [9.97, 7.96, 24.25], [8.91, 10.85, 24.27], [11.03, 5.08, 24.27], [8.13, 3.83, 24.47], [6.83, 7.12, 24.47], [8.72, 6.03, 25.81], [6.23, 4.91, 25.81], [1.5, -0.46, 3.39], [2.48, 2.45, 3.39], [4.48, -1.5, 3.4], [5.46, 1.5, 3.41], [8.49, 0.5, 3.41], [5.48, -3.48, 4.93], [3.49, 0.49, 4.94], [7.47, 2.49, 4.98], [6.48, -0.5, 4.98], [4.48, 3.48, 4.99], [1.49, -0.49, 6.53], [4.49, -1.5, 6.53], [2.49, 2.49, 6.54], [5.48, 1.49, 6.54], [8.47, 0.49, 6.54], [0.5, 1.49, 8.09], [3.48, 0.5, 8.09], [2.49, -2.49, 8.09], [6.48, -0.49, 8.14], [4.49, 3.47, 8.14], [1.47, -0.49, 9.67], [4.49, -1.48, 9.65], [5.48, 1.49, 9.68], [2.49, 2.53, 9.69], [8.47, 0.46, 9.69], [0.5, 1.49, 11.16], [2.56, -2.43, 11.14], [3.38, 0.47, 11.16], [4.62, 3.35, 11.35], [6.34, -0.36, 11.36], [2.42, 2.77, 12.71], [3.61, 5.3, 12.71], [1.44, -0.07, 13.11], [4.39, -1.65, 12.89], [6.74, 1.98, 13.52], [4.23, 1.0, 13.52], [6.12, -0.19, 14.83], [4.84, 3.17, 14.83], [1.92, 1.89, 15.03], [-0.92, 1.09, 15.03], [2.98, -1.0, 15.07], [6.94, 1.97, 16.49], [4.03, 1.01, 16.5], [2.99, 3.98, 16.53], [4.98, -1.96, 16.56], [1.0, -0.02, 16.53], [4.97, 2.98, 18.06], [5.99, -0.0, 18.06], [-0.99, 1.0, 18.09], [2.0, 1.98, 18.1], [2.99, -1.0, 18.12], [6.98, 1.99, 19.65], [2.99, 3.98, 19.66], [3.99, 0.99, 19.66], [4.98, -1.99, 19.67], [1.0, -0.01, 19.66], [4.99, 2.98, 21.2], [5.98, 0.0, 21.21], [3.99, 5.97, 21.22], [1.99, 1.99, 21.26], [3.0, -1.0, 21.26], [6.98, 2.01, 22.78], [3.0, 3.96, 22.79], [0.0, 2.98, 22.79], [3.95, 0.98, 22.8], [1.04, -0.0, 22.8], [6.48, 4.52, 3.39], [7.47, 7.44, 3.4], [9.46, 3.49, 3.4], [10.44, 6.48, 3.4], [13.47, 5.48, 3.41], [10.46, 1.5, 4.94], [8.47, 5.47, 4.94], [12.45, 7.47, 4.98], [11.46, 4.48, 4.98], [9.47, 8.47, 4.99], [6.47, 4.49, 6.52], [9.47, 3.48, 6.54], [7.47, 7.47, 6.54], [10.46, 6.48, 6.54], [13.45, 5.48, 6.54], [5.48, 6.48, 8.08], [8.46, 5.48, 8.09], [7.48, 2.49, 8.1], [11.46, 4.49, 8.14], [9.47, 8.46, 8.14], [6.47, 4.47, 9.64], [9.49, 3.47, 9.68], [10.46, 6.48, 9.67], [7.48, 7.51, 9.68], [13.45, 5.44, 9.68], [5.48, 6.48, 11.11], [7.58, 2.51, 11.16], [8.4, 5.42, 11.14], [9.6, 8.31, 11.36], [11.32, 4.64, 11.36], [7.36, 7.65, 12.7], [8.54, 10.18, 12.71], [6.58, 4.64, 12.89], [9.53, 3.06, 13.11], [11.7, 7.04, 13.5], [9.23, 5.9, 13.5], [11.14, 4.83, 14.82], [9.8, 8.12, 14.83], [6.9, 6.84, 15.07], [4.07, 6.11, 15.07], [7.99, 3.98, 15.07], [11.92, 6.97, 16.52], [9.01, 5.97, 16.52], [7.97, 8.97, 16.53], [9.97, 3.0, 16.53], [5.98, 4.95, 16.57], [9.95, 7.97, 18.05], [10.98, 4.98, 18.06], [3.99, 5.98, 18.11], [6.98, 6.96, 18.12], [7.98, 3.98, 18.12], [11.95, 6.97, 19.65], [7.98, 8.96, 19.66], [8.98, 5.97, 19.66], [9.97, 2.99, 19.66], [5.99, 4.97, 19.68], [9.97, 7.97, 21.2], [10.96, 4.98, 21.21], [8.97, 10.95, 21.22], [6.97, 6.97, 21.26], [7.99, 3.98, 21.26], [11.96, 6.99, 22.78], [7.98, 8.94, 22.79], [4.99, 7.97, 22.8], [8.93, 5.97, 22.8], [6.02, 4.98, 22.81], [5.48, 6.47, 13.38]], "top_of_the_easiest_route_A": [[8.54, 0.08, 0.0], [5.4, 1.92, 0.0], [1.43, -0.25, 0.39], [2.55, 2.24, 0.39], [3.64, 0.35, 1.73], [5.33, -3.34, 1.73], [6.58, -0.43, 1.92], [7.37, 2.43, 1.92], [4.48, 3.49, 1.95], [4.99, 2.98, 24.25], [3.92, 5.87, 24.27], [6.05, 0.1, 24.27], [3.14, -1.15, 24.47], [1.84, 2.14, 24.47], [3.74, 1.05, 25.81], [1.25, -0.07, 25.81], [13.52, 5.06, 0.0], [10.38, 6.9, 0.0], [6.41, 4.73, 0.39], [7.53, 7.23, 0.39], [8.62, 5.33, 1.73], [10.31, 1.65, 1.73], [11.56, 4.55, 1.92], [12.35, 7.41, 1.92], [9.46, 8.47, 1.95], [9.97, 7.96, 24.25], [8.91, 10.85, 24.27], [11.03, 5.08, 24.27], [8.13, 3.83, 24.47], [6.83, 7.12, 24.47], [8.72, 6.03, 25.81], [6.23, 4.91, 25.81], [1.51, -0.47, 3.39], [2.49, 2.44, 3.4], [4.49, -1.5, 3.4], [5.46, 1.49, 3.41], [8.5, 0.49, 3.41], [5.49, -3.49, 4.93], [3.5, 0.48, 4.94], [7.48, 2.48, 4.97], [6.5, -0.52, 4.96], [4.5, 3.47, 5.0], [1.52, -0.51, 6.54], [4.51, -1.52, 6.52], [2.51, 2.47, 6.55], [5.5, 1.48, 6.54], [8.5, 0.48, 6.53], [0.54, 1.47, 8.09], [3.52, 0.48, 8.1], [2.52, -2.51, 8.1], [6.52, -0.53, 8.04], [4.51, 3.45, 8.15], [1.53, -0.5, 9.7], [4.53, -1.55, 9.62], [5.53, 1.46, 9.66], [2.54, 2.49, 9.72], [8.53, 0.44, 9.63], [0.5, 1.47, 11.15], [2.65, -2.4, 11.18], [3.58, 0.41, 11.21], [4.66, 3.32, 11.38], [6.52, -0.61, 11.02], [2.36, 2.8, 12.66], [3.56, 5.27, 12.71], [1.21, 0.04, 13.21], [4.62, -1.77, 13.03], [6.67, 2.15, 13.56], [3.94, 1.09, 13.71], [6.02, -0.06, 14.92], [4.79, 3.23, 14.89], [1.84, 1.98, 15.08], [-1.0, 1.11, 15.03], [2.92, -0.98, 15.05], [6.9, 2.02, 16.53], [3.98, 1.03, 16.59], [2.95, 4.03, 16.56], [4.94, -1.94, 16.52], [0.96, 0.0, 16.54], [4.95, 3.02, 18.07], [5.96, 0.02, 18.08], [-1.03, 1.01, 18.1], [1.96, 2.01, 18.13], [2.96, -0.98, 18.12], [6.95, 2.01, 19.66], [2.97, 4.0, 19.67], [3.96, 1.01, 19.68], [4.96, -1.97, 19.66], [0.98, 0.01, 19.67], [4.97, 3.0, 21.21], [5.97, 0.01, 21.22], [3.97, 5.98, 21.22], [1.97, 2.0, 21.27], [2.99, -0.99, 21.26], [6.97, 2.02, 22.79], [2.99, 3.96, 22.79], [-0.0, 2.99, 22.8], [3.94, 0.99, 22.81], [1.03, 0.0, 22.81], [6.49, 4.51, 3.39], [7.48, 7.42, 3.39], [9.47, 3.48, 3.41], [10.45, 6.47, 3.41], [13.48, 5.47, 3.42], [10.48, 1.49, 4.94], [8.49, 5.45, 4.94], [12.46, 7.46, 4.98], [11.48, 4.47, 4.99], [9.49, 8.45, 4.99], [6.49, 4.46, 6.53], [9.49, 3.47, 6.54], [7.5, 7.44, 6.51], [10.49, 6.46, 6.54], [13.47, 5.45, 6.55], [5.5, 6.44, 8.07], [8.5, 5.45, 8.09], [7.5, 2.47, 8.09], [11.48, 4.47, 8.16], [9.51, 8.43, 8.13], [6.48, 4.44, 9.67], [9.5, 3.45, 9.69], [10.5, 6.47, 9.67], [7.54, 7.42, 9.61], [13.47, 5.41, 9.71], [5.51, 6.44, 11.14], [7.56, 2.5, 11.17], [8.39, 5.38, 11.17], [9.63, 8.33, 11.38], [11.29, 4.69, 11.38], [7.46, 7.66, 12.72], [8.37, 10.23, 12.72], [6.4, 4.93, 13.08], [9.54, 3.02, 13.12], [11.74, 7.08, 13.48], [9.22, 5.9, 13.5], [11.11, 4.87, 14.83], [9.8, 8.12, 14.82], [6.88, 6.9, 15.02], [4.04, 6.12, 15.03], [7.95, 4.02, 15.06], [11.9, 7.0, 16.51], [8.98, 6.0, 16.5], [7.94, 8.99, 16.5], [9.92, 3.03, 16.54], [5.96, 5.01, 16.54], [9.93, 7.99, 18.05], [10.94, 5.01, 18.06], [3.96, 6.01, 18.1], [6.95, 6.99, 18.1], [7.95, 4.01, 18.12], [11.93, 6.99, 19.65], [7.95, 8.98, 19.65], [8.95, 6.0, 19.66], [9.94, 3.01, 19.67], [5.97, 5.0, 19.68], [9.95, 7.98, 21.2], [10.95, 5.0, 21.21], [8.95, 10.96, 21.22], [6.95, 6.98, 21.26], [7.97, 3.99, 21.26], [11.95, 7.0, 22.79], [7.97, 8.95, 22.79], [4.98, 7.97, 22.8], [8.93, 5.97, 22.8], [6.01, 4.99, 22.81], [5.59, 0.41, 12.58]]}, "run_times": ["search for forms and paths on the learned potential PET-OMAD, 5 runs (164 to 165 atoms): 2 to 157 s each on 8 vCPUs (AMD EPYC, Intel Xeon).", "search for forms and paths on the learned potential PET-OMAD (165 atoms): 487 s on 16 vCPUs (Intel Xeon).", "force constants on the learned potential PET-OMAD, from which DFT's optimiser starts, 4 runs (164 to 165 atoms): 34 to 77 s each on 8 vCPUs (AMD EPYC, Intel Xeon).", "r²SCAN relaxations of forms, paths and saddles in the DFT code, 4 runs (164 to 165 atoms): 31 to 69 s each on one H100.", "r²SCAN single point, with a search for lower electronic states, in the DFT code, 10 runs (128 to 165 atoms): 31 to 48 s each on one H100.", "PBEsol stresses of the perfect crystal, for its lattice, in the DFT code (1 atoms): 5 s on 16 vCPUs (AMD EPYC).", "PBEsol single point, with a search for lower electronic states, in the DFT code, 8 runs (128 to 165 atoms): 21 to 34 s each on one H100.", "RPBE stresses of the perfect crystal, for its lattice, in the DFT code (1 atoms): 4 s on 16 vCPUs (AMD EPYC).", "RPBE single point, with a search for lower electronic states, in the DFT code, 7 runs (128 to 165 atoms): 15 to 33 s each on one H100.", "r²SCAN single point, with a search for lower electronic states, in the DFT code (164 atoms): 46 s on one H200.", "RPBE single point, with a search for lower electronic states, in the DFT code (164 atoms): 23 s on one H200.", "search for forms and paths on the learned potential PET-MAD, 5 runs (128 to 129 atoms): 3 to 409 s each on 8 vCPUs (AMD EPYC, Intel Xeon).", "r²SCAN relaxations of forms, paths and saddles in the DFT code, 3 runs (128 to 129 atoms): 441 to 855 s each on 8 vCPUs (AMD EPYC, Intel Xeon).", "r²SCAN single point, with a search for lower electronic states, in the DFT code (128 atoms): 265 s on 16 vCPUs (AMD EPYC).", "PBEsol single point, with a search for lower electronic states, in the DFT code (128 atoms): 143 s on 16 vCPUs (AMD EPYC).", "RPBE single point, with a search for lower electronic states, in the DFT code (128 atoms): 108 s on 16 vCPUs (AMD EPYC)."]}